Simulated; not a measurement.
{"formula": "CaGa2P2", "space_group": "R-3m", "property": "elastic stiffness", "method": {"name": "r²SCAN, from the stresses under strains of about 1% with the atoms relaxed, at 0 K", "program": "dft", "known_error": "In our tests of r²SCAN on semiconductors and insulators without moments, the bulk modulus was typically 6% from the measured one (167 crystals), and the shear modulus 4%, mostly too high (57)."}, "notes": ["The constants are the independent ones, in Voigt's notation, with x along a and y in the plane of a and b.", "The first three moduli are a polycrystal's, as Hill's means of Reuss's and Voigt's bounds, and they give the sound speeds and the Debye temperature. The hydrostatic bulk modulus is a single crystal's, in the limit of zero pressure. The minimum conductivity is Cahill's estimate of what vibrations alone would carry in the same solid fully disordered, at high temperature, and isn't the crystal's.", "An elastically stable crystal can still have unstable vibrations."], "caution": "The crystal's structure or ground state is in some doubt; see the notes after the results.", "structure": {"cell": {"a": 3.849, "c": 24.508}, "sites": [["Ca", "3a", 0, 0, 0], ["Ga", "6c", 0, 0, 0.4503], ["P", "6c", 0, 0, 0.2563]], "relaxed_in": "r²SCAN", "starting_structure": "a guess, made by putting other elements into another crystal's structure, and relaxing or resizing it with learned potentials"}, "values": {"bulk_modulus_GPa": 71.2, "shear_modulus_GPa": 52.4, "young_modulus_GPa": 126, "poisson_ratio": 0.2, "elastically_stable": true, "elastic_constants_GPa": {"C11": 153, "C12": 31.8, "C13": 34.9, "C33": 132, "C44": 50.7, "C14": 17.4}, "density_g_per_cm3": 3.83, "hydrostatic_bulk_modulus_GPa": 71.1, "bulk_modulus_bounds_GPa": [71.1, 71.3], "shear_modulus_bounds_GPa": [50.0, 54.9], "universal_anisotropy_index": 0.48, "bulk_over_shear_modulus": 1.36, "young_moduli_along_x_y_z_GPa": [132, 132, 119], "linear_compressibilities_along_x_y_z_per_TPa": [4.41, 4.41, 5.25], "longitudinal_sound_speed_km_per_s": 6.07, "transverse_sound_speed_km_per_s": 3.7, "mean_sound_speed_km_per_s": 4.09, "debye_temperature_K": 442, "minimum_lattice_thermal_conductivity_W_per_m_K": 0.99}, "measured": ["Measured on CaGa2P2 (hexagonal, P63/mmc): density 3.853 g/cm³ (single crystal, 200 K, X-ray density)."], "ground_state": {"method": "r²SCAN", "program": "dft", "energy_above_hull_meV_per_atom": 0, "magnetic_order": "none"}, "notes_on_the_results": {"notes": ["The remaining notes are on the crystal's structure and ground state.", "In r²SCAN, a gap as narrow as this crystal's is often half the real one, or less."]}, "run_times": {"this_property": ["r²SCAN relaxation in a fixed cell for the elastic constants, 4 runs (5 atoms, 578 k-points): from 13 s to 15 s (both of those: 3 steps) on 16 vCPUs (Intel Xeon), summing to 55 s."]}}